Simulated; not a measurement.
{"material": "Pm-3m LiTl(100) on P2₁/c HfO₂(10-1)", "family": "metals on semiconductors and insulators", "design": {"substrate": "HfO2", "film": "LiTl", "fit": 1}, "method": "One abrupt interface between two stoichiometric slabs in vacuum, at 0 K, with the film strained to the substrate. Indices are on the axes of each space group's standard setting. Each crystal was relaxed beforehand in r²SCAN+rVV10 in VASP. The learned potential PET-MAD ranked its faces and endings, and with D3 chose the arrangement, and but for magnetic metals and some other magnets set the film's thinning and inner displacements and each slab's far face, which DFT holds as they are. r²SCAN+rVV10 in our DFT code (PAW, 480 eV, dipole correction) relaxed up to 6 Å on each side of the interface, and the same atoms of each slab alone, for up to three pairs of endings. The values are those of the pair with the highest work of separation less the cost of its two cuts, which is the potential's less what the bare slabs gain in DFT. Band edges are those of the unstrained bulk crystals in HSE06, plus any spin–orbit shift from r²SCAN in VASP, lined up by the atoms' potentials in each slab's middle, and followed to the interface along any field there.", "check_against_measurements": {"summary": "The barriers were compared with published measurements on 249 pairs, whatever face was measured and with a pair's two barriers related by its measured gap, and were 0.45 eV off for electrons and 0.53 for holes (root mean square), with the largest misses on wide gaps. Their differences between two substrates under one metal beat predicting none, though for electrons only narrowly without the gaps of over 5 eV, but those between two metals on one substrate didn't: they were 0.44 eV off against 0.38, though 70% of those measured at 0.2 eV or more had the right sign. The works were compared with those of 62 pairs, mostly from liquid drops on ceramics or glass and then raised by 28% (the median by which the solid metals' calculated surface energies exceed their liquids' measured surface tensions), and were 0.76 J/m² too high on average, most of all on nitrides, SiC and diamond, and their differences were worse than predicting none (1.04 against 0.54 J/m²). The dipole is unchecked. Where two metals' barriers were calculated to differ by 0.65 eV or more, the measured difference was typically a third of that, so a ranking of metals is the calculation's, and may not hold in real contacts. The 25 electron barriers that were calculated at 0.6 eV or less, with 1.5 eV or more for holes, were 0.5 eV too low on average. About a fifth of the library was added after this comparison: most of its magnets, ordered alloys and semimetals, every crystal of over 24 atoms, and those with Pr, Nd or a noble gas. Eleven electron barriers with those metals, seven of them Cr's, were then 0.77 eV off, or 0.43 without Cr on BN, which was 2.2 eV too low. Three more were stopped unfinished.", "properties": {"electron barrier": {"bar": "missed, with an error in a change of substrate of 0.63 eV, against a bar of 0.40 and 1.31 for predicting no change", "least_change_taken_as_resolved": "0.65 eV"}, "hole barrier": {"bar": "missed, with an error in a change of substrate of 0.80 eV, against a bar of 0.40 and 1.71 for predicting no change", "least_change_taken_as_resolved": "0.8 eV"}}, "failed": {"a barrier's change between two metals on one substrate": "an error of 0.44 eV, against a bar of 0.40 and 0.38 for predicting no change", "work of separation": "an error in a change of 1.04 J/m², against a bar of 0.45 and 0.54 for predicting no change"}}, "known_limit": "Against measurements of liquid metals on crystals with a gap, this method's works of separation did worse than predicting no change. They are those of ideal, clean faces, and can be many times the measured ones, above all on diamond, SiC and nitrides.", "warnings": ["Nothing tests how far the two crystals would react in time, or whether this interface could be grown. Other faces, endings or oxygen contents can give very different values."], "caution": "Some of these results are doubtful; see the notes after them.", "substrate": {"formula": "HfO2", "space_group": "P2_1/c", "lattice_lengths_A": [5.093, 5.17, 5.267], "face": "(10-1)", "cells_in_the_ending": 1, "outer_planes_before_relaxing": "O, HfO at 0.7 Å, HfO at 1.1 Å, O₂ at 1.9 Å (the cut goes through a plane of O₂, and leaves it partly filled, with O)", "on_the_relaxed_bare_face": "each element's outermost atom lies at a depth of 0.0 Å for O and 1.0 Å for Hf", "hse06_gap_eV": 5.67, "r2scan_rvv10_gap_without_spin_orbit_coupling_eV": 4.57, "spin_orbit_coupling_included": true, "bare_ionisation_energy_eV": 7.58, "bare_electron_affinity_eV": 1.91}, "film": {"formula": "LiTl", "space_group": "Pm-3m", "lattice_lengths_A": [3.43, 3.43, 3.43], "face": "(100)", "cells_in_the_ending": 1, "outer_planes_before_relaxing": "Li, Tl at 1.7 Å", "on_the_relaxed_bare_face": "each element's outermost atom lies at a depth of 0.0 Å for Li and 1.6 Å for Tl", "note": "The lattice lengths are the unstrained crystal's, and the bare levels the strained film's.", "bare_work_function_eV": 2.87}, "fit": "6 cells of LiTl(100) on 2 of HfO₂(10-1), with [010] along [101], in 69.3 Å² and 168 atoms; the film is strained by +0.5% and −2.3% in the plane and +1.2% along its normal", "values": {"electron_barrier_eV": 0.84, "hole_barrier_eV": 4.83, "work_of_separation_J_per_m2": 1.36, "shortest_distance_across_A": 1.79, "interface_dipole_eV": 0.12}, "standard_errors": {}, "definitions": {"electron_barrier_eV": "The substrate's conduction edge less the Fermi level.", "hole_barrier_eV": "The Fermi level less the substrate's valence edge.", "work_of_separation_J_per_m2": "The energy to part the interface into two relaxed slabs, with the film still strained.", "shortest_distance_across_A": "The shortest distance between an atom of the substrate and one of the film.", "interface_dipole_eV": "How far joining raises the film's levels against the substrate's, from where a common vacuum level puts them."}, "search": ["the learned potential PET-MAD, with D3's dispersion, relaxed 32 placings of 2 pairs of endings, and has a work of separation of 1.67 J/m² for this one", "HfO₂ ends, before relaxing and in one cell of its face, in O, HfO at 0.7 Å, HfO at 1.1 Å, O₂ at 1.9 Å (the cut goes through a plane of O₂, and leaves it partly filled, with O)", "LiTl ends, before relaxing and in one cell of its face, in Li, Tl at 1.7 Å"], "other_endings": ["in the same DFT with LiTl ending in Tl, Li at 1.7 Å, which ranks 0.73 J/m² behind: electron barrier 1.94 eV, hole barrier 3.73 eV, dipole +0.03 eV and work of separation 0.64 J/m², with a bare work function of 3.89 eV for LiTl and Tl–O nearest across (its joined cell's furthest atom, of Tl, moved 0.71 Å)"], "bonding": "shortest distance across 1.79 Å (Li–O, the film's atom first); contacts within 1.17 times their covalent radii and 0.7 Å of both atoms' shortest: Li–O 14.4 per nm² at 1.79–2.20 Å, Tl–Hf 4.3 per nm² at 3.06–3.70 Å", "structure": {"cell_A": [[0.0, 6.701, 0.0], [-10.341, 0.0, 0.0], [0.0, 0.0, 46.08]], "symbols": "O Hf O O Hf O O Hf O O Hf O O Hf O O Hf O O Hf O O Hf O O Hf O O Hf O O Hf O O Hf O O Hf O O Hf O O Hf O O Hf O O Hf O O Hf O O Hf O O Hf O O Hf O O Hf O O Hf O O Hf O O Hf O O Hf O O Hf O O Hf O O Hf O O Hf O O Hf O O Hf O O Hf O O Hf O O Hf O O Hf O O Hf O O Hf O O Hf O O Hf O Tl Li Tl Li Tl Li Tl Li Tl Li Tl Li Tl Li Tl Li Tl Li Tl Li Tl Li Tl Li Tl Li Tl Li Tl Li Tl Li Tl Li Tl Li Tl Li Tl Li Tl Li Tl Li Tl Li Tl Li", "substrate_atoms": 120, "positions_from_the_learned_potential_A": [[-0.41, 5.87, 6.75], [-0.17, 0.94, 7.69], [-1.22, 2.89, 7.66], [-3.94, 2.55, 7.87], [-5.08, 4.4, 8.06], [-4.2, 6.37, 8.71], [-1.67, 0.72, 8.92], [-2.43, 2.69, 9.36], [-1.32, 4.68, 9.56], [-3.84, 4.21, 9.9], [-2.79, 6.15, 10.11], [-3.46, 1.39, 10.64], [-0.88, 2.51, 10.83], [-0.22, 4.4, 11.47], [-1.24, 6.39, 11.63], [-3.92, 5.92, 11.9], [-4.96, 1.22, 12.0], [-4.32, 3.14, 12.67], [-1.74, 4.24, 12.83], [-2.37, 6.17, 13.46], [-1.33, 1.45, 13.6], [-3.84, 0.97, 13.87], [-2.8, 2.94, 14.01], [-3.43, 4.88, 14.64], [-0.85, 5.98, 14.8], [-0.21, 1.21, 15.44], [-1.25, 3.19, 15.58], [-3.92, 2.71, 15.84], [-4.96, 4.68, 15.98], [-4.32, 6.62, 16.61], [-1.74, 1.02, 16.78], [-2.37, 2.96, 17.41], [-1.33, 4.93, 17.55], [-3.84, 4.45, 17.81], [-2.8, 6.43, 17.95], [-3.43, 1.66, 18.59], [-0.85, 2.76, 18.75], [-0.21, 4.7, 19.39], [-1.25, 6.67, 19.53], [-3.92, 6.19, 19.79], [-4.96, 1.47, 19.93], [-4.32, 3.4, 20.56], [-1.74, 4.5, 20.73], [-2.39, 6.43, 21.34], [-1.33, 1.68, 21.54], [-3.86, 1.23, 21.79], [-2.8, 3.21, 21.86], [-3.5, 5.11, 22.48], [-0.97, 6.27, 22.91], [-0.19, 1.47, 23.34], [-1.25, 3.39, 23.5], [-3.88, 2.97, 23.76], [-4.97, 4.95, 23.89], [-4.14, 0.18, 24.36], [-1.3, 1.39, 25.14], [-2.49, 3.26, 25.28], [-1.34, 5.1, 25.49], [-3.84, 4.76, 25.66], [-2.76, 6.69, 25.76], [-3.43, 1.86, 26.36], [-5.58, 5.87, 6.75], [-5.34, 0.94, 7.69], [-6.39, 2.89, 7.66], [-9.11, 2.55, 7.87], [-10.25, 4.4, 8.06], [-9.37, 6.37, 8.71], [-6.84, 0.72, 8.92], [-7.6, 2.69, 9.36], [-6.49, 4.68, 9.56], [-9.01, 4.21, 9.9], [-7.96, 6.15, 10.11], [-8.63, 1.39, 10.64], [-6.05, 2.51, 10.83], [-5.39, 4.4, 11.47], [-6.41, 6.39, 11.63], [-9.09, 5.92, 11.9], [-10.13, 1.22, 12.0], [-9.49, 3.14, 12.67], [-6.91, 4.24, 12.83], [-7.54, 6.17, 13.46], [-6.5, 1.45, 13.6], [-9.01, 0.97, 13.87], [-7.97, 2.94, 14.01], [-8.6, 4.88, 14.64], [-6.02, 5.98, 14.8], [-5.38, 1.21, 15.44], [-6.42, 3.19, 15.58], [-9.09, 2.71, 15.84], [-10.13, 4.68, 15.98], [-9.49, 6.62, 16.61], [-6.91, 1.02, 16.78], [-7.54, 2.96, 17.41], [-6.5, 4.93, 17.55], [-9.01, 4.45, 17.81], [-7.97, 6.43, 17.95], [-8.6, 1.66, 18.59], [-6.02, 2.76, 18.75], [-5.38, 4.7, 19.39], [-6.42, 6.67, 19.53], [-9.09, 6.19, 19.79], [-10.13, 1.47, 19.93], [-9.49, 3.4, 20.56], [-6.91, 4.5, 20.73], [-7.57, 6.44, 21.34], [-6.51, 1.7, 21.53], [-9.03, 1.24, 21.82], [-7.99, 3.23, 21.88], [-8.68, 5.11, 22.5], [-6.17, 6.3, 22.89], [-5.38, 1.48, 23.32], [-6.43, 3.39, 23.5], [-9.05, 2.98, 23.83], [-10.12, 4.94, 23.97], [-9.31, 0.14, 24.42], [-6.43, 1.42, 25.16], [-7.58, 3.26, 25.33], [-6.47, 5.12, 25.45], [-8.97, 4.75, 25.89], [-7.85, 6.68, 25.78], [-8.63, 1.83, 26.34], [-10.28, 6.55, 39.33], [-1.66, 4.88, 37.44], [-10.28, 6.56, 35.86], [-1.66, 4.89, 34.14], [-10.28, 6.56, 32.4], [-1.67, 4.95, 30.79], [-0.01, 6.63, 29.08], [-0.31, 4.95, 26.94], [-6.83, 6.55, 39.33], [-8.55, 4.88, 37.44], [-6.83, 6.56, 35.86], [-8.55, 4.89, 34.14], [-6.83, 6.56, 32.4], [-8.51, 4.84, 30.66], [-6.68, 6.55, 28.89], [-8.53, 4.69, 27.88], [-3.38, 6.55, 39.33], [-5.1, 4.88, 37.44], [-3.39, 6.56, 35.86], [-5.11, 4.89, 34.14], [-3.38, 6.56, 32.4], [-5.09, 4.98, 30.72], [-3.28, 6.48, 28.8], [-5.22, 4.95, 26.94], [-10.28, 3.2, 39.33], [-1.66, 1.53, 37.44], [-10.28, 3.21, 35.86], [-1.66, 1.54, 34.14], [-10.28, 3.21, 32.4], [-1.73, 1.46, 30.78], [-0.28, 3.17, 29.05], [-0.09, 1.57, 26.6], [-6.83, 3.2, 39.33], [-8.55, 1.53, 37.44], [-6.83, 3.21, 35.86], [-8.55, 1.54, 34.14], [-6.83, 3.21, 32.4], [-8.49, 1.57, 30.76], [-6.41, 3.3, 28.86], [-8.42, 1.78, 28.12], [-3.38, 3.2, 39.33], [-5.1, 1.53, 37.44], [-3.39, 3.21, 35.86], [-5.11, 1.54, 34.14], [-3.38, 3.21, 32.4], [-5.09, 1.47, 30.65], [-3.32, 3.21, 29.06], [-5.2, 1.61, 26.82]], "relaxed_positions_A": [[-0.41, 5.87, 6.75], [-0.17, 0.94, 7.69], [-1.22, 2.89, 7.66], [-3.94, 2.55, 7.87], [-5.08, 4.4, 8.06], [-4.2, 6.37, 8.71], [-1.67, 0.72, 8.92], [-2.43, 2.69, 9.36], [-1.32, 4.68, 9.56], [-3.84, 4.21, 9.9], [-2.79, 6.15, 10.11], [-3.46, 1.39, 10.64], [-0.88, 2.51, 10.83], [-0.22, 4.4, 11.47], [-1.24, 6.39, 11.63], [-3.92, 5.92, 11.9], [-4.96, 1.22, 12.0], [-4.32, 3.14, 12.67], [-1.74, 4.24, 12.83], [-2.37, 6.17, 13.46], [-1.33, 1.45, 13.6], [-3.84, 0.97, 13.87], [-2.8, 2.94, 14.01], [-3.43, 4.88, 14.64], [-0.85, 5.98, 14.8], [-0.21, 1.21, 15.44], [-1.25, 3.19, 15.58], [-3.92, 2.71, 15.84], [-4.96, 4.68, 15.98], [-4.32, 6.62, 16.61], [-1.74, 1.02, 16.78], [-2.37, 2.96, 17.41], [-1.33, 4.93, 17.55], [-3.84, 4.45, 17.81], [-2.8, 6.43, 17.95], [-3.43, 1.66, 18.59], [-0.85, 2.76, 18.75], [-0.21, 4.7, 19.39], [-1.25, 6.67, 19.53], [-3.92, 6.19, 19.79], [-4.96, 1.47, 19.93], [-4.32, 3.4, 20.56], [-1.74, 4.5, 20.73], [-2.38, 6.43, 21.38], [-1.32, 1.69, 21.53], [-3.84, 1.23, 21.76], [-2.79, 3.21, 21.89], [-3.5, 5.11, 22.47], [-0.96, 6.27, 22.87], [-0.19, 1.47, 23.37], [-1.26, 3.39, 23.49], [-3.89, 2.97, 23.74], [-4.97, 4.95, 23.91], [-4.15, 0.18, 24.34], [-1.3, 1.39, 25.13], [-2.48, 3.26, 25.3], [-1.33, 5.12, 25.47], [-3.83, 4.77, 25.65], [-2.78, 6.68, 25.78], [-3.46, 1.87, 26.31], [-5.58, 5.87, 6.75], [-5.34, 0.94, 7.69], [-6.39, 2.89, 7.66], [-9.11, 2.55, 7.87], [-10.25, 4.4, 8.06], [-9.37, 6.37, 8.71], [-6.84, 0.72, 8.92], [-7.6, 2.69, 9.36], [-6.49, 4.68, 9.56], [-9.01, 4.21, 9.9], [-7.96, 6.15, 10.11], [-8.63, 1.39, 10.64], [-6.05, 2.51, 10.83], [-5.39, 4.4, 11.47], [-6.41, 6.39, 11.63], [-9.09, 5.92, 11.9], [-10.13, 1.22, 12.0], [-9.49, 3.14, 12.67], [-6.91, 4.24, 12.83], [-7.54, 6.17, 13.46], [-6.5, 1.45, 13.6], [-9.01, 0.97, 13.87], [-7.97, 2.94, 14.01], [-8.6, 4.88, 14.64], [-6.02, 5.98, 14.8], [-5.38, 1.21, 15.44], [-6.42, 3.19, 15.58], [-9.09, 2.71, 15.84], [-10.13, 4.68, 15.98], [-9.49, 6.62, 16.61], [-6.91, 1.02, 16.78], [-7.54, 2.96, 17.41], [-6.5, 4.93, 17.55], [-9.01, 4.45, 17.81], [-7.97, 6.43, 17.95], [-8.6, 1.66, 18.59], [-6.02, 2.76, 18.75], [-5.38, 4.7, 19.39], [-6.42, 6.67, 19.53], [-9.09, 6.19, 19.79], [-10.13, 1.47, 19.93], [-9.49, 3.4, 20.56], [-6.91, 4.5, 20.73], [-7.56, 6.43, 21.37], [-6.5, 1.7, 21.51], [-9.01, 1.24, 21.78], [-7.98, 3.22, 21.91], [-8.68, 5.12, 22.5], [-6.15, 6.29, 22.84], [-5.37, 1.49, 23.34], [-6.44, 3.4, 23.49], [-9.06, 2.99, 23.8], [-10.13, 4.95, 23.99], [-9.32, 0.14, 24.4], [-6.46, 1.4, 25.12], [-7.56, 3.25, 25.36], [-6.47, 5.14, 25.41], [-8.97, 4.75, 25.85], [-7.86, 6.68, 25.8], [-8.66, 1.84, 26.31], [-10.27, 6.58, 39.45], [-1.65, 4.91, 37.57], [-10.27, 6.59, 35.98], [-1.65, 4.92, 34.26], [-10.27, 6.59, 32.52], [-1.69, 4.99, 30.87], [0.03, 6.64, 29.15], [-0.32, 4.95, 26.96], [-6.82, 6.58, 39.45], [-8.55, 4.91, 37.57], [-6.83, 6.59, 35.98], [-8.55, 4.92, 34.26], [-6.82, 6.59, 32.52], [-8.47, 4.85, 30.75], [-6.69, 6.57, 28.89], [-8.51, 4.7, 27.88], [-3.38, 6.58, 39.45], [-5.1, 4.91, 37.57], [-3.38, 6.59, 35.98], [-5.1, 4.92, 34.26], [-3.38, 6.59, 32.52], [-5.09, 5.01, 30.77], [-3.27, 6.5, 28.79], [-5.22, 4.95, 26.94], [-10.27, 3.23, 39.45], [-1.65, 1.56, 37.57], [-10.27, 3.24, 35.98], [-1.65, 1.57, 34.26], [-10.27, 3.24, 32.52], [-1.74, 1.46, 30.85], [-0.23, 3.19, 29.14], [-0.12, 1.56, 26.66], [-6.82, 3.23, 39.45], [-8.55, 1.56, 37.57], [-6.83, 3.24, 35.98], [-8.55, 1.57, 34.26], [-6.82, 3.24, 32.52], [-8.46, 1.6, 30.82], [-6.39, 3.31, 28.87], [-8.4, 1.81, 28.08], [-3.38, 3.23, 39.45], [-5.1, 1.56, 37.57], [-3.38, 3.24, 35.98], [-5.1, 1.57, 34.26], [-3.38, 3.24, 32.52], [-5.09, 1.47, 30.71], [-3.3, 3.21, 29.1], [-5.19, 1.6, 26.9]], "largest_force_eV_per_A": 0.061}, "notes_on_the_results": {"warnings": ["HfO₂'s bare levels, and so the dipole, are those of its partly filled plane, and may be far from a real surface's. So may the line-up, where the crystals hardly bond.", "The joined cell has rearranged, moving an atom of Li in LiTl by 1.7 Å, and another search could end elsewhere."]}, "run_times": ["structure search with the learned potential PET-MAD and D3 (168 atoms): 249 s on 16 vCPUs (Intel Xeon).", "r²SCAN+rVV10 potentials and edges of a bulk crystal in our DFT code (12 atoms): 13 s on 16 vCPUs (AMD EPYC).", "HSE06 band edges of a bulk crystal in our DFT code (12 atoms): 9 s on 16 vCPUs (AMD EPYC).", "r²SCAN+rVV10 relaxation of a slab in our DFT code, 5 runs (48 to 168 atoms): 28 to 852 s each on 16 vCPUs (Intel Xeon).", "r²SCAN+rVV10 single point of a slab in our DFT code, 2 runs (168 atoms): 419 to 457 s each on 60 vCPUs (Intel Xeon).", "r²SCAN+rVV10 single point of a slab in our DFT code, 3 runs (48 to 120 atoms): 34 to 320 s each on 16 vCPUs (Intel Xeon)."]}